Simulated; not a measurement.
{"reaction": "PtHCl(CO)2 + SiH4 → PtH2(CO)2 + SiH3Cl", "what": "Exchange of ligands in the gas: Cl on Pt changes places with H on the Si of SiH4.", "about": "One reaction of two uncharged molecules in the gas. The first is a precursor for atomic layer or chemical vapour deposition, a fragment of one or the product of its earlier exchanges, and the other a co-reactant, etchant, by-product or radical that it may meet. Such reactions run where doses overlap, and are only analogues of those on a surface. The reaction was listed by rule, so the same pair may react faster in another way, and its molecules may never have been made. Each is taken as a monomer, though some, such as BH3 and many of Al's, dimerise. Formulas show which atoms are joined, and no multiple bonds.", "method": {"program": "PySCF 2.15.1, in Gaussian basis sets with density fitting. Elements beyond Kr have scalar-relativistic core potentials, and lighter ones no relativity.", "search": "The learned potential OrbMol-v2 searched each molecule's shapes, conformers and spins. It sought the path from random guesses with the bonds half made, and by drawing the free molecules together, and followed each saddle down on both sides. Isomers of one complex are taken to interconvert freely.", "structures": "The lowest few forms of each molecule and the lowest path's saddles were relaxed in ωB97X-D3(BJ), in def2-TZVP with def2-SVP on C and H. So were that path's intermediates, and the reactants' complex and the deepest one where the potential binds them by over 34 kJ/mol, in one whole spin. That functional also gave the harmonic vibrations (by finite differences), the dipoles, the Mayer bond orders and the Hirshfeld charges, whose free atoms are spherical, spin-restricted Hartree–Fock ones.", "energies": "Single points on those structures in def2-TZVPD, with no counterpoise correction. ωB97M-V is the main method, and each molecule has the spin that is lowest in it. Open shells are unrestricted, and so is a singlet saddle, pair's complex or molecule with a partly filled d shell, where ωB97X-D3(BJ) finds that lower. Those states were tested for stability only in that functional, from which the others start. The d⁰ molecules of Cr, Ru and Os were tested too, unless a doubt says otherwise, but are taken as open shells only where all four functionals prefer that by 8 kJ/mol or more, since exact exchange favours it. Other singlet molecules are restricted and untested. r²SCAN has no exact exchange, and usually puts barriers too low. Spin–orbit coupling is left out, but for the levels of free O, OH and halogen atoms, which are from separate first-order PBE0 runs in our DFT code.", "CCSD(T)": "On restricted Hartree–Fock orbitals with a frozen core, in def2-TZVPP, plus MP2's change on going to def2-QZVPP. It isn't extrapolated to a complete basis. Transition metals' outer s and p shells, and the d shells of Ga to Br and In to I, are correlated in these valence bases with no counterpoise correction, which overbinds their saddles and complexes (by up to 26 kJ/mol, or 39%, in a few tests in MP2).", "thermal_terms": "Ideal gases at 1 bar, of rigid rotors with unscaled harmonic vibrations, each in one conformer. The entropy of modes under about 100 cm⁻¹ is damped by Grimme's formula. All the methods share these terms.", "rates": "Transition-state theory from the free reactants over each saddle, with Eckart's tunnelling. That is in series with their meeting, as hard spheres 5 Å across, and with the products' parting, by detailed balance with such a meeting (or for a single product, with its falling apart at kT/h). They're forward rates, in the limit of high pressure, with any complex in a steady state. An error of 10 kJ/mol changes one eightfold at 300 °C. The shared entropies' error can be tenfold too, and isn't in the spread."}, "known_errors": ["Against measurements on small molecules, ωB97M-V missed three of our five marks. Its reaction enthalpies are off by 7 kJ/mol on average (8%) in 27 cases with no transition metal, which passed, and by 20 (24%) in 14 with one, which missed. Its 16 rates of abstraction are off threefold on average, which passed. Its 12 other rates are off twentyfold, and their changes between like cases by 106%, which missed. The worst are its only two of transition metals: Ti(NMe2)4 with NH3 is ten million times too slow, for no known reason, and Fe(CO)4 with H2, which changes spin, 20,000 times too fast. Its 20 activation energies are off by 7 kJ/mol (42%), which missed. In that order CCSD(T), which lacks that Ti case, is off by 6%, 16%, elevenfold, eightfold and 21%. Four more cases have no calculated rate. Nearly all the rates are of silanes and germanes, and none is of Mo, W, Ru, Rh or Ir, nor of an exchange between centres, a silylation, an addition to an oxo or a transfer of O.", "In 47 random cases with a rate, most of them small, a separate search from other random starts gave one over ten times higher in 1 (2%), by 300,000 times, and over ten times lower in 2.", "DFT refines only the potential's lowest saddle for a stage, unless that fails. "], "molecules": {"PtHCl(CO)2": {"spin": "singlet", "reacting_bonds": ["Pt–Cl 2.29 Å, order 0.80"], "charges_e": ["Pt +0.22"], "dipole_D": 4.23, "symmetry_number": 1}, "SiH4": {"spin": "singlet", "reacting_bonds": ["Si–H 1.48 Å, order 0.96"], "charges_e": ["Si +0.29"], "dipole_D": 0.0, "symmetry_number": 12}, "PtH2(CO)2": {"spin": "singlet", "reacting_bonds": ["Pt–H 1.60 Å, order 0.85"], "charges_e": ["Pt +0.11"], "dipole_D": 2.02, "symmetry_number": 2}, "SiH3Cl": {"spin": "singlet", "reacting_bonds": ["Si–Cl 2.05 Å, order 1.13"], "charges_e": ["Si +0.34"], "dipole_D": 1.34, "symmetry_number": 3}}, "reaction_enthalpy_at_298_K_kJ_mol": {"ωB97M-V": -45.1, "PW6B95-D3(BJ)": -40.4, "PBE0-D3(BJ)": -43.1, "r²SCAN-D4": -42.0, "CCSD(T)": -40.0, "range": "5.1 kJ/mol, 12% of their mean size", "signs": "agree"}, "of_which_zero_point_kJ_mol": 1.8, "reaction_entropy_at_298_K_J_mol_K": 11.3, "ωB97M-V_reaction_free_energy_at_1_bar_kJ_mol": {"100 °C": -49.7, "200 °C": -51.3, "300 °C": -52.9, "400 °C": -54.7}, "paths": [{"whole_spin": "singlet", "tries": 192, "path": "The lowest found. A lower one may exist.", "stages": [{"saddle_between": "the reactants' complex and an intermediate that of the reacting bonds has only the old Pt–Cl and the new Pt–H, by descents in DFT", "imaginary_mode_cm-1": "167i", "enthalpy_over_the_free_reactants_at_298_K_kJ_mol": {"ωB97M-V": 62.2, "PW6B95-D3(BJ)": 69.5, "PBE0-D3(BJ)": 58.4, "r²SCAN-D4": 61.3, "CCSD(T)": 64.1, "range": "11.1 kJ/mol, 18% of their mean size", "signs": "agree"}, "of_which_zero_point_kJ_mol": 5.3, "entropy_at_298_K_J_mol_K": -147.5, "parting": ["Pt–Cl 2.43 Å, order 0.62", "Si–H 1.66 Å, order 0.61"], "forming": ["Pt–H 1.72 Å, order 0.36", "Si–Cl 3.13 Å, order 0.06"], "other_bonds_between_the_two": ["Pt–Si 2.64 Å, order 0.33"], "charge_on_the_first_reactants_atoms_e": 0.01, "structure_Å": "Pt 0.00 0.00 0.00; C 0.25 -1.71 -1.06; O 0.32 -2.63 -1.71; C 1.83 0.57 0.17; O 2.89 0.93 0.31; Cl -1.61 0.65 -1.70; H -0.30 1.37 0.69; Si -2.32 -0.72 1.03; H -2.59 -1.37 2.34; H -0.70 -0.73 1.39; H -2.98 0.59 1.02; H -2.74 -1.67 -0.03"}, {"saddle_between": "an intermediate that of the reacting bonds has only the old Pt–Cl and the new Pt–H and the products' complex, by descents in DFT", "imaginary_mode_cm-1": "204i", "enthalpy_over_the_free_reactants_at_298_K_kJ_mol": {"ωB97M-V": 67.2, "PW6B95-D3(BJ)": 71.2, "PBE0-D3(BJ)": 74.4, "r²SCAN-D4": 76.3, "CCSD(T)": 72.9, "range": "9.1 kJ/mol, 13% of their mean size", "signs": "agree"}, "of_which_zero_point_kJ_mol": 0.7, "entropy_at_298_K_J_mol_K": -118.1, "parting": ["Pt–Cl 2.43 Å, order 0.35", "Si–H 3.48 Å, order 0.00"], "forming": ["Pt–H 1.56 Å, order 0.89", "Si–Cl 2.26 Å, order 0.78"], "other_bonds_between_the_two": ["Pt–Si 2.55 Å, order 0.51"], "charge_on_the_first_reactants_atoms_e": 0.06, "structure_Å": "Pt 0.00 0.00 0.00; C -2.11 1.04 -1.27; O -2.56 1.01 -2.31; C 0.04 1.18 1.59; O 0.15 1.89 2.47; Cl -1.05 -1.93 1.05; H 0.18 -0.83 -1.35; Si 1.21 -1.97 1.08; H 2.25 -1.83 0.03; H 1.57 -1.27 2.33; H 0.95 0.96 -0.79; H 1.19 -3.43 1.36"}], "lowest_complexes_found": [{"what": "an intermediate that of the reacting bonds has only the old Pt–Cl and the new Pt–H", "enthalpy_over_the_free_reactants_at_298_K_kJ_mol": {"ωB97M-V": -7.7, "PW6B95-D3(BJ)": 9.2, "PBE0-D3(BJ)": -2.3, "r²SCAN-D4": -1.0, "range": "16.9 kJ/mol, of values near zero", "signs": "differ"}, "entropy_at_298_K_J_mol_K": -134.9, "parting": ["Pt–Cl 2.40 Å, order 0.61", "Si–H 2.74 Å, order 0.06"], "forming": ["Pt–H 1.57 Å, order 0.80", "Si–Cl 3.26 Å, order 0.06"], "other_bonds_between_the_two": ["Pt–Si 2.36 Å, order 0.79", "H–Si 2.50 Å, order 0.13"], "charge_on_the_first_reactants_atoms_e": 0.11}]}], "rates": {"°C": [100, 200, 300, 400], "log10_rate_constant_cm3_per_molecule_and_s": {"ωB97M-V": [-22.9, -21.0, -19.6, -18.7], "PW6B95-D3(BJ)": [-23.9, -21.7, -20.3, -19.2], "PBE0-D3(BJ)": [-23.2, -21.0, -19.6, -18.6], "r²SCAN-D4": [-23.5, -21.2, -19.8, -18.8], "CCSD(T)": [-23.3, -21.2, -19.9, -18.9], "range": [1.0, 0.7, 0.7, 0.6]}, "ωB97M-V_log10_chance_per_collision": [-13.6, -11.6, -10.3, -9.4], "ωB97M-V_limited_at_300_°C_by": "a saddle", "ωB97M-V_tunnelling_factor_at_the_highest_saddle": [1.0, 1.0, 1.0, 1.0]}, "run_times": ["search over shapes, conformers and spins, with the learned potential OrbMol-v2, 4 runs (5 to 7 atoms): 12 to 26 s each on 4 vCPUs (AMD EPYC, Intel Xeon).", "ωB97X-D3(BJ) relaxations and vibrations, and single points in four functionals, in PySCF, 2 runs (7 atoms): 973 to 1,586 s each on 16 vCPUs (AMD EPYC).", "ωB97X-D3(BJ) relaxations and vibrations, and single points in four functionals, in PySCF, 2 runs (5 atoms): 24 to 37 s each on 4 vCPUs (AMD EPYC).", "search for a reaction's path, with the learned potential OrbMol-v2, 2 runs (12 atoms): 207 to 565 s each on 16 vCPUs (AMD EPYC, Intel Xeon).", "ωB97X-D3(BJ) saddle search and vibrations, and single points in four functionals, in PySCF, 2 runs (12 atoms): 1,463 to 2,458 s each on 8 vCPUs (AMD EPYC).", "ωB97X-D3(BJ) relaxation of a complex, its vibrations, and single points in four functionals, in PySCF (12 atoms): 1,232 s on 8 vCPUs (AMD EPYC).", "CCSD(T) in a triple-zeta basis, and MP2 in that and a quadruple-zeta one, in PySCF, 2 runs (12 atoms): 1,764 to 4,168 s each on 16 vCPUs (AMD EPYC).", "CCSD(T) in a triple-zeta basis, and MP2 in that and a quadruple-zeta one, in PySCF, 2 runs (7 atoms): 341 to 434 s each on 8 vCPUs (AMD EPYC).", "CCSD(T) in a triple-zeta basis, and MP2 in that and a quadruple-zeta one, in PySCF, 2 runs (5 atoms): 24 to 38 s each on 4 vCPUs (AMD EPYC)."]}